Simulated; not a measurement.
{"property": "nucleation of a metal on a surface: a small cluster, flat against heaped", "metal": "Co", "atoms": 6, "substrate": "bare Si(100), with buckled dimers (p(2×2))", "series": ["Co clusters on bare Si(100), with buckled dimers (p(2×2)), by the number of atoms", "Clusters of 6 atoms on bare Si(100), with buckled dimers (p(2×2)), by the metal", "Clusters of 6 Co atoms, by the substrate"], "slab": "The slab was cut from the bulk crystal, with 7 atomic layers and an H-capped back. The lowest 2 layers and their H are held. Its cell has 72 atoms. The p(2×2) buckling stands in for the real face's closely related c(4×2).", "method": "Plane-wave PAW DFT, with a dipole correction, a 2×2 k-mesh shifted off Γ and 0.03 eV of Gaussian smearing, from which the energies are extrapolated to none. r²SCAN+rVV10 (cutoff 510 eV) chose the structures. PBEsol (510 eV) and rev-vdW-DF2 (510 eV) relaxed those again wherever they give a value, with no wider search. All are on r²SCAN+rVV10's lattice. HSE06+D3(BJ) (510 eV) gives single points on r²SCAN+rVV10's structures. In the DFT code each final energy had a search for lower electronic states with collinear spins, which doesn't try every magnetic order. There is no spin–orbit, zero-point or thermal term, and no vibrations were calculated. The free atom is in each method's lowest state, which needn't be the real atom's.", "search": "The learned potentials PET-MAD-S v1.6.0 and PET-OMat-S v1.0.0 (with D3) and a third one relaxed 578 random, grown and altered starts, some of them as deep as the lone adatom, and any that split or came within 4.3 Å of its periodic image was dropped. r²SCAN+rVV10 at 450 eV on a 1×1 k-mesh shifted off Γ began to relax 56 of their low structures, and went on with 21, of which 12 had the full settings. A potential also chose some of the relaxations' steps, but every structure here ends on DFT's own forces (at most 0.06 eV/Å, or 0.08 in the other relaxed methods). The lone adatom was relaxed from a structure that another search had found.", "definitions": "A cluster is heaped if an atom sits on top of others, or stands over 1.2 Å above one and clearly further from the slab, so an upright one counts. Any other is called flat, and can be tilted, puckered or even three-dimensional. Either may be a saddle. One under which a bond of the slab has parted counts apart, as reacted. Reactions, alloying and defects weren't searched for. But for their difference, the energies are of the lower of flat and heaped, and a positive binding is a gain.", "known_errors": "This method missed our own marks against measurements. In r²SCAN+rVV10, dimers' binding on metals had a median error of 47% (0.09 eV; always guessing the measured median gives 34%), too strong in 6 of 14, with the right sign in 10 of 11 changes over 0.1 eV. Lone atoms' binding, nearly all on metals, had a median error of 26% (0.53 eV; always guessing the measured median gives 15%), too strong in 21 of 26, with the right sign in 48 of 62 changes over 0.1 eV. Whether the flat cluster of six is the lower gave the observed wetting in 50 of 59 pairs, and wrongly said 'wets' in 9 and 'does not wet' in 0, while guessing that metals alone are wetted gets 50. No nitride, silica or passivated face was among these. A search of twice the effort from another seed, on 25 random pairs of this sort, ended over 0.1 eV lower for 8 of 129 structures and as much higher for 1 (by at most 1.2 eV, or 11% of that one's binding against free atoms). It found 6 forms that the first hadn't, and missed 3. With a denser mesh (and a metal one layer thicker) or a wider sheet, the binding per atom of 12 clusters of four against free atoms moved by at most 0.09 eV (2%). Heaped less flat moved by at most 0.11 eV (10% of its mean size), but for one case whose new search missed the lowest heap, by 2.0 eV.", "doubts": ["Some of these results are doubtful; see the notes after them."], "note": "Its flat form's atoms differ in height by 1.8 Å, so that form isn't a level layer. Its heaped form reaches 1.0 Å deeper than the flat one, into the surface or a hollow of it, and so isn't a mound on top.", "energies_eV": {"binding per atom, against lone adatoms": {"r²SCAN+rVV10": -0.62, "rev-vdW-DF2": -0.41, "HSE06+D3(BJ)": -0.55}, "binding of the last atom, against a lone adatom": {"r²SCAN+rVV10": -0.57, "rev-vdW-DF2": -0.28}, "energy per atom over the bulk metal": {"r²SCAN+rVV10": 0.22, "rev-vdW-DF2": 0.04}, "binding per atom, against free atoms": {"r²SCAN+rVV10": 4.67, "rev-vdW-DF2": 5.13, "HSE06+D3(BJ)": 3.16}, "binding against two clusters, of 4 and 2 atoms": {"r²SCAN+rVV10": 1.47, "rev-vdW-DF2": 1.87}, "binding against two clusters, of 3 and 3 atoms": {"r²SCAN+rVV10": 0.93, "rev-vdW-DF2": 0.96}}, "agreement_on_the_sign": {"binding per atom, against lone adatoms": "all 3 methods agree"}, "changes_of_form": ["In PBEsol the flat cluster reacted with the surface.", "In rev-vdW-DF2 the flat cluster reacted with the surface.", "In PBEsol the heaped cluster reacted with the surface."], "reacted_over_the_lowest_intact_in_r²SCAN+rVV10_eV": -0.23, "structures_in_r²SCAN+rVV10": {"surface_cell_ang": [[10.87, 0.0], [0.0, 10.87]], "flat": {"shape": "three-dimensional", "raised_atoms": 0, "distances_between_neighbours_ang": [2.36, 2.56, 2.58, 2.6, 2.61, 2.62], "each_atom's_nearest_in_the_slab_ang": ["Si 2.32, Si 2.35, Si 2.36, Si 2.40, Si 2.40, Si 2.44", "Si 2.26, Si 2.27, Si 2.32, Si 2.32, Si 2.34, Si 2.37", "Si 2.25, Si 2.28, Si 2.29, Si 2.33, Si 2.39, Si 2.42", "Si 2.29, Si 2.30, Si 2.37, Si 2.44", "Si 2.21, Si 2.35, Si 2.36, Si 2.40, Si 2.45", "Si 2.30, Si 2.37, Si 2.41, Si 2.46, Si 2.60, Si 2.62"], "heights_over_the_clean_slab's_highest_atom_but_H_ang": [-1.94, -2.24, -2.12, -0.89, -0.49, -1.59], "largest_move_of_a_slab_atom_but_H_ang": 0.89, "atoms'_Hirshfeld_moments_muB": [0.5, 0.8, 0.3, 1.4, 1.2, 1.4], "moment_of_the_cell_muB": 6.0, "highest_filled_and_lowest_empty_level_on_the_mesh_from_the_vacuum_eV": [-5.02, -4.81], "binding_within_the_cluster_lifted_off_and_frozen_eV": 8.65, "binding_of_that_frozen_cluster_to_the_slab_eV": 17.66, "distance_to_its_periodic_image_ang": 5.2, "atoms_from_its_middle_ang": ["Co 1.98 -3.09 -0.39", "Co 0.04 -1.36 -0.70", "Co -2.79 1.70 -0.58", "Co -1.53 -0.22 0.66", "Co 0.96 0.34 1.06", "Co 1.34 2.62 -0.05"], "nearest_slab_atoms_ang": ["Si 2.18 -0.70 -0.46", "Si -2.02 3.73 -1.13", "Si -0.74 -3.39 -0.04", "Si -3.41 2.28 -2.70", "Si -4.15 2.94 0.78", "Si -3.78 -0.35 0.25", "Si 0.41 0.88 -1.21", "Si -0.83 1.97 0.65", "Si 3.61 -2.01 -1.62", "Si -0.85 -0.55 -2.68", "Si -2.23 -1.78 -1.08", "Si 0.94 -1.99 1.40", "Si 0.58 -4.60 -1.55", "Si 3.30 0.54 1.30", "Si -2.85 1.30 1.91", "Si -4.92 1.00 -1.40", "Si 2.54 -4.01 1.75", "Si -0.27 4.27 0.64", "Si 1.98 -3.22 -2.84", "Si 4.31 -3.27 0.29", "Si 3.25 3.70 -1.18", "Si 1.90 2.23 -2.56", "Si 1.89 5.19 0.10", "Si 4.56 2.20 0.08"]}, "heaped": {"shape": "three-dimensional", "raised_atoms": 1, "distances_between_neighbours_ang": [2.56, 2.56, 2.59, 2.63, 2.69], "each_atom's_nearest_in_the_slab_ang": ["Si 2.24, Si 2.32, Si 2.33, Si 2.36, Si 2.37, Si 2.46", "Si 2.23, Si 2.33, Si 2.36, Si 2.39, Si 2.54, Si 2.55", "Si 2.17, Si 2.26, Si 2.35, Si 2.35, Si 2.43", "Si 2.23, Si 2.31, Si 2.42, Si 2.46, Si 2.47, Si 2.50", "Si 2.22, Si 2.28, Si 2.32, Si 2.37, Si 2.40, Si 2.43", "Si 2.20, Si 2.22, Si 2.25, Si 2.30, Si 2.37"], "heights_over_the_clean_slab's_highest_atom_but_H_ang": [-1.86, -3.25, -1.35, -3.16, -1.94, -2.94], "largest_move_of_a_slab_atom_but_H_ang": 1.24, "atoms'_Hirshfeld_moments_muB": [0.0, 0.8, 0.6, 0.3, -0.1, 0.1], "moment_of_the_cell_muB": 2.0, "highest_filled_and_lowest_empty_level_on_the_mesh_from_the_vacuum_eV": [-5.03, -4.74], "binding_within_the_cluster_lifted_off_and_frozen_eV": 7.69, "binding_of_that_frozen_cluster_to_the_slab_eV": 20.36, "distance_to_its_periodic_image_ang": 5.1, "atoms_from_its_middle_ang": ["Co 2.07 -3.03 0.56", "Co 0.84 -1.26 -0.83", "Co -0.61 -0.25 1.07", "Co -1.57 1.40 -0.74", "Co -3.50 2.55 0.47", "Co 2.77 0.59 -0.53"], "nearest_slab_atoms_ang": ["Si -1.69 -1.20 -0.55", "Si 0.68 1.21 -0.26", "Si -4.89 0.97 -0.24", "Si 3.45 -1.53 -0.63", "Si -0.46 0.03 -2.11", "Si 0.46 -4.45 -0.10", "Si 1.81 -0.51 1.18", "Si -0.04 -2.40 1.44", "Si -3.44 2.59 -1.81", "Si 4.09 0.89 1.34", "Si 2.05 -3.02 -1.76", "Si -5.71 2.93 1.09", "Si 2.48 -5.27 1.08", "Si -2.87 0.38 1.17", "Si 2.31 2.67 -1.56", "Si 0.89 -1.50 -3.21", "Si -1.85 3.85 -0.68", "Si -0.64 2.70 1.07", "Si -4.05 3.80 2.49", "Si 3.53 -3.69 2.42", "Si -2.32 2.13 2.62", "Si -2.00 1.38 -3.20", "Si 1.83 -2.12 2.90", "Si 4.88 -0.16 -1.92", "Si -3.12 5.24 0.87", "Si 3.51 1.30 -3.12", "Si 4.96 -2.64 0.87"]}, "reacted": {"shape": "three-dimensional", "distances_between_neighbours_ang": [2.52, 2.54, 2.54, 2.61, 2.72, 2.76], "each_atom's_nearest_in_the_slab_ang": ["Si 2.29, Si 2.29, Si 2.36, Si 2.37, Si 2.41, Si 2.42", "Si 2.27, Si 2.29, Si 2.34, Si 2.35, Si 2.36, Si 2.51", "Si 2.17, Si 2.17, Si 2.26, Si 2.32, Si 2.35", "Si 2.24, Si 2.29, Si 2.30, Si 2.41, Si 2.48, Si 2.51", "Si 2.29, Si 2.29, Si 2.31, Si 2.34, Si 2.42, Si 2.47", "Si 2.21, Si 2.22, Si 2.33, Si 2.36, Si 2.36, Si 2.39"], "heights_over_the_clean_slab's_highest_atom_but_H_ang": [-2.0, -3.23, -1.62, -3.27, -1.95, -2.49], "slab_bonds_parted": {"Si–Si": 4}, "largest_move_of_a_slab_atom_but_H_ang": 1.38, "atoms'_Hirshfeld_moments_muB": [0.1, 0.2, 0.1, 0.5, 0.3, 0.2], "moment_of_the_cell_muB": 2.0, "highest_filled_and_lowest_empty_level_on_the_mesh_from_the_vacuum_eV": [-4.88, -4.74], "distance_to_its_periodic_image_ang": 6.1, "atoms_from_its_middle_ang": ["Co 2.90 -2.68 0.43", "Co 1.68 -0.82 -0.80", "Co 0.18 0.44 0.81", "Co -1.18 1.77 -0.84", "Co -2.87 3.26 0.48", "Co -0.71 -1.98 -0.06"], "nearest_slab_atoms_ang": ["Si 1.21 1.50 -0.78", "Si 2.23 0.39 1.50", "Si 0.91 -1.70 1.42", "Si -1.95 -0.22 0.48", "Si -2.73 3.07 -1.80", "Si -0.37 -0.25 -1.59", "Si 2.80 -2.52 -1.85", "Si 1.02 -3.49 -0.60", "Si -3.66 1.30 -0.39", "Si -1.21 1.55 -3.12", "Si -0.98 4.26 -0.39", "Si -0.65 2.51 1.46", "Si 3.95 -0.67 -0.27", "Si -2.92 5.58 0.82", "Si 1.42 -1.05 -3.13", "Si -2.45 -2.45 -1.58", "Si 5.22 -2.59 0.87", "Si -0.93 -4.07 1.07", "Si 3.87 -3.84 2.30", "Si 2.54 -5.05 0.79", "Si -5.27 3.13 0.80", "Si -4.03 4.27 2.41", "Si 2.83 -1.75 2.73", "Si -2.54 2.52 2.88", "Si -3.47 0.52 2.06"]}}, "states_in_HSE06+D3(BJ)": {"flat": {"moment_of_the_cell_muB": 4.0, "highest_filled_and_lowest_empty_level_on_the_mesh_from_the_vacuum_eV": [-5.19, -4.65]}, "heaped": {"moment_of_the_cell_muB": 2.0, "highest_filled_and_lowest_empty_level_on_the_mesh_from_the_vacuum_eV": [-5.11, -4.36]}, "clean slab": {"band_edges_from_the_vacuum_on_a_2x2_mesh_through_Gamma_eV": [-5.52, -4.79]}}, "lone_adatom": {"binding_against_the_free_atom_eV": {"r²SCAN+rVV10": 5.29, "PBEsol": 6.58, "rev-vdW-DF2": 5.53, "HSE06+D3(BJ)": 3.7}, "in_r²SCAN+rVV10": {"each_atom's_nearest_in_the_slab_ang": ["Si 2.25, Si 2.32, Si 2.41, Si 2.42, Si 2.45, Si 2.45"], "heights_over_the_clean_slab's_highest_atom_but_H_ang": [-1.94], "largest_move_of_a_slab_atom_but_H_ang": 0.95, "atoms'_Hirshfeld_moments_muB": [0.8], "moment_of_the_cell_muB": 1.0, "highest_filled_and_lowest_empty_level_on_the_mesh_from_the_vacuum_eV": [-5.26, -4.6]}}, "free_atom's_unpaired_electrons": {"r²SCAN+rVV10": 3.0, "PBEsol": 3.0, "rev-vdW-DF2": 3.0, "HSE06+D3(BJ)": 3.0}, "bulk_metal_cohesive_energy_eV": {"r²SCAN+rVV10": 4.89, "PBEsol": 5.82, "rev-vdW-DF2": 5.17}, "fcc_Co_over_the_hcp_that_is_the_reference_eV": {"r²SCAN+rVV10": -0.04, "PBEsol": 0.02, "rev-vdW-DF2": 0.02}, "clean_slab_in_r²SCAN+rVV10": {"band_edges_from_the_vacuum_on_a_2x2_mesh_through_Gamma_eV": [-5.36, -4.98]}, "other_runs": "Those of the lone adatom, the clean slab and the other references are in this pair's record of two atoms, and each smaller cluster's in its own.", "notes_on_the_results": {"doubts": ["Under the lone adatom, a slab atom over 4.5 Å away moved by 0.8 Å, so its energy may include a change of the surface itself.", "The lone adatom lies 1.9 Å below the slab's highest atom but H, and so in the surface or a hollow of it.", "An atom of the flat cluster of 5 lies 3.2 Å below the slab's highest atom but H, and so in the surface or a hollow of it.", "An atom of the heaped cluster of 5 lies 4.3 Å below the slab's highest atom but H, and so in the surface or a hollow of it.", "An atom of the flat cluster lies 2.2 Å below the slab's highest atom but H, and so in the surface or a hollow of it.", "An atom of the heaped cluster lies 3.2 Å below the slab's highest atom but H, and so in the surface or a hollow of it.", "The cluster that the energies use lies wholly beneath the slab's top layer, so they say nothing of how the metal binds to this surface or wets it.", "No energy in HSE06+D3(BJ) is given that would use r²SCAN+rVV10's flat cluster of 4. ", "With 6 Co, a flat structure that was about 1.7 eV lower on the rough settings didn't keep that form as it was relaxed further. So the flat one that is left lies high, and the energies that would rest on it are left out.", "With 6 Co a learned potential gave a lower structure that came too near its periodic image, such as an endless chain, so a larger cell may hold a lower and longer shape.", "With 2, 3, 4, 5 and 6 Co a reacted structure lies lower in r²SCAN+rVV10, so the intact ones that the energies use are only metastable.", "The program questioned the state or energy of the lone adatom in HSE06+D3(BJ) (dispersion_reference_change), the flat cluster in HSE06+D3(BJ) (dispersion_reference_change) and the clean slab in HSE06+D3(BJ) (dispersion_reference_change)."]}, "run_times": ["relaxations with a learned potential, and not DFT, 5 runs (78 atoms): 1 to 30 s each on one shared H100.", "search for a cluster's structures on the learned potential PET-MAD-S v1.6.0 (78 atoms): 462 s on 8 vCPUs (AMD EPYC).", "search for a cluster's structures on the learned potential PET-OMat-S v1.0.0 (78 atoms): 305 s on 8 vCPUs (AMD EPYC).", "r²SCAN+rVV10 points of a first look at a cluster, in the DFT code, 12 runs (78 atoms): 65 to 428 s each on 8 vCPUs (AMD EPYC, Intel Xeon).", "r²SCAN+rVV10 points of a first look at a cluster (first steps chosen on PET-OMat-S v1.0.0, corrected to them), in the DFT code, 11 runs (78 atoms): 84 to 509 s each on 8 vCPUs (AMD EPYC, Intel Xeon).", "r²SCAN+rVV10 points of a first look at a cluster (first steps chosen on PET-MAD-S v1.6.0, corrected to them), in the DFT code, 8 runs (78 atoms): 107 to 211 s each on 8 vCPUs (AMD EPYC, Intel Xeon).", "r²SCAN+rVV10 points that relax a cluster (first steps chosen on PET-MAD-S v1.6.0, corrected to them), in the DFT code, 3 runs (78 atoms): 154 to 462 s each on 8 vCPUs (AMD EPYC).", "r²SCAN+rVV10 points that relax a cluster (first steps chosen on PET-OMat-S v1.0.0, corrected to them), in the DFT code, 5 runs (78 atoms): 165 to 566 s each on 8 vCPUs (AMD EPYC, Intel Xeon).", "r²SCAN+rVV10 points that relax a cluster, in the DFT code (78 atoms): 64 s on 8 vCPUs (AMD EPYC).", "r²SCAN+rVV10 points that relax a cluster, with the search for lower states (first steps chosen on PET-MAD-S v1.6.0, corrected to them), in the DFT code (78 atoms): 3,890 s on 16 vCPUs (Intel Xeon).", "r²SCAN+rVV10 points that relax a cluster, with the search for lower states (first steps chosen on PET-OMat-S v1.0.0, corrected to them), in the DFT code, 3 runs (78 atoms): 481 to 2,908 s each on 16 vCPUs (AMD EPYC, Intel Xeon).", "r²SCAN+rVV10 points that relax a cluster, with the search for lower states, in the DFT code (78 atoms): 1,761 s on 16 vCPUs (Intel Xeon).", "search for a cluster's structures at the lone adatom's depth, on the learned potential PET-MAD-S v1.6.0, 4 runs (78 atoms): 179 to 235 s each on 16 vCPUs (AMD EPYC, Intel Xeon).", "search for a cluster's structures at the lone adatom's depth, on the learned potential PET-OMat-S v1.0.0, 4 runs (78 atoms): 85 to 179 s each on 16 vCPUs (AMD EPYC, Intel Xeon).", "r²SCAN+rVV10 points of a first look at a cluster (first steps chosen on PET-MAD-S v1.6.0, corrected to them), in the DFT code, 11 runs (78 atoms): 18 to 33 s each on one H100.", "r²SCAN+rVV10 points of a first look at a cluster (first steps chosen on PET-OMat-S v1.0.0, corrected to them), in the DFT code, 13 runs (78 atoms): 16 to 44 s each on one H100.", "r²SCAN+rVV10 points that relax a cluster (first steps chosen on PET-MAD-S v1.6.0, corrected to them), in the DFT code, 5 runs (78 atoms): 20 to 28 s each on one H100.", "r²SCAN+rVV10 points that relax a cluster (first steps chosen on PET-OMat-S v1.0.0, corrected to them), in the DFT code, 7 runs (78 atoms): 14 to 34 s each on one H100.", "r²SCAN+rVV10 points that relax a cluster, with the search for lower states (first steps chosen on PET-OMat-S v1.0.0, corrected to them), in the DFT code, 6 runs (78 atoms): 33 to 75 s each on one H100.", "r²SCAN+rVV10 points that relax a cluster, with the search for lower states (first steps chosen on PET-MAD-S v1.6.0, corrected to them), in the DFT code (78 atoms): 49 s on one H100.", "PBEsol points that relax a cluster, with the search for lower states (first steps chosen on PET-OMat-S v1.0.0, corrected to them), in the DFT code, 2 runs (78 atoms): 34 to 43 s each on one H100.", "rev-vdW-DF2 points that relax a cluster, with the search for lower states (first steps chosen on PET-OMat-S v1.0.0, corrected to them), in the DFT code, 2 runs (78 atoms): 35 to 44 s each on one H100.", "HSE06+D3(BJ) single point of a cluster on its slab, with the search for lower states, in the DFT code, 2 runs (78 atoms): 132 to 206 s each on one H100.", "r²SCAN+rVV10 single points of a cluster lifted off its slab, with the search for lower states, in the DFT code, 2 runs (6 atoms): 57 to 78 s each on one H100.", "r²SCAN+rVV10 points that relax a cluster, with the search for lower states, in the DFT code (78 atoms): 87 s on one H100."]}